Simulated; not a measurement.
{"material": "P6/mmm LaCu₂(0001) on F-43m GaP(110)", "family": "metals on semiconductors and insulators", "design": {"substrate": "GaP", "film": "LaCu2", "fit": 1}, "method": "One abrupt interface between two stoichiometric slabs in vacuum, at 0 K, with the film strained to the substrate. Indices are on the axes of each space group's standard setting. Each crystal was relaxed beforehand in r²SCAN+rVV10 in VASP. The learned potential PET-MAD ranked its faces and endings, and with D3 chose the arrangement, and but for magnetic metals and some other magnets set the film's thinning and inner displacements and each slab's far face, which DFT holds as they are. r²SCAN+rVV10 in our DFT code (PAW, 480 eV, dipole correction) relaxed up to 6 Å on each side of the interface, and the same atoms of each slab alone, for up to three pairs of endings. The values are those of the pair with the highest work of separation less the cost of its two cuts, which is the potential's less what the bare slabs gain in DFT. Band edges are those of the unstrained bulk crystals in HSE06, plus any spin–orbit shift from r²SCAN in VASP, lined up by the atoms' potentials in each slab's middle, and followed to the interface along any field there.", "check_against_measurements": {"summary": "The barriers were compared with published measurements on 249 pairs, whatever face was measured and with a pair's two barriers related by its measured gap, and were 0.45 eV off for electrons and 0.53 for holes (root mean square), with the largest misses on wide gaps. Their differences between two substrates under one metal beat predicting none, though for electrons only narrowly without the gaps of over 5 eV, but those between two metals on one substrate didn't: they were 0.44 eV off against 0.38, though 70% of those measured at 0.2 eV or more had the right sign. The works were compared with those of 62 pairs, mostly from liquid drops on ceramics or glass and then raised by 28% (the median by which the solid metals' calculated surface energies exceed their liquids' measured surface tensions), and were 0.76 J/m² too high on average, most of all on nitrides, SiC and diamond, and their differences were worse than predicting none (1.04 against 0.54 J/m²). The dipole is unchecked. Where two metals' barriers were calculated to differ by 0.65 eV or more, the measured difference was typically a third of that, so a ranking of metals is the calculation's, and may not hold in real contacts. The 25 electron barriers that were calculated at 0.6 eV or less, with 1.5 eV or more for holes, were 0.5 eV too low on average. About a fifth of the library was added after this comparison: most of its magnets, ordered alloys and semimetals, every crystal of over 24 atoms, and those with Pr, Nd or a noble gas. Eleven electron barriers with those metals, seven of them Cr's, were then 0.77 eV off, or 0.43 without Cr on BN, which was 2.2 eV too low. Three more were stopped unfinished.", "properties": {"electron barrier": {"bar": "missed, with an error in a change of substrate of 0.63 eV, against a bar of 0.40 and 1.31 for predicting no change", "least_change_taken_as_resolved": "0.65 eV"}, "hole barrier": {"bar": "missed, with an error in a change of substrate of 0.80 eV, against a bar of 0.40 and 1.71 for predicting no change", "least_change_taken_as_resolved": "0.8 eV"}}, "failed": {"a barrier's change between two metals on one substrate": "an error of 0.44 eV, against a bar of 0.40 and 0.38 for predicting no change", "work of separation": "an error in a change of 1.04 J/m², against a bar of 0.45 and 0.54 for predicting no change"}}, "known_limit": "Against measurements of liquid metals on crystals with a gap, this method's works of separation did worse than predicting no change. They are those of ideal, clean faces, and can be many times the measured ones, above all on diamond, SiC and nitrides. Our DFT code often warns that a k-mesh, which is shifted off Γ, lacks the crystal's symmetry. For 107 bulk crystals with that warning, the HSE06 gaps were within 0.1 eV of VASP's. Its effect on the slabs is untested.", "warnings": ["Nothing tests how far the two crystals would react in time, or whether this interface could be grown. Other faces, endings or oxygen contents can give very different values."], "caution": "Some of these results are doubtful; see the notes after them.", "substrate": {"formula": "GaP", "space_group": "F-43m", "lattice_lengths_A": [5.434, 5.434, 5.434], "face": "(110)", "cells_in_the_ending": 1, "outer_planes_before_relaxing": "GaP, GaP at 1.9 Å", "on_the_relaxed_bare_face": "each element's outermost atom lies at a depth of 0.0 Å for P and 0.6 Å for Ga", "hse06_gap_eV": 2.21, "r2scan_rvv10_gap_without_spin_orbit_coupling_eV": 1.79, "spin_orbit_coupling_included": true, "bare_ionisation_energy_eV": 5.75, "bare_electron_affinity_eV": 3.54}, "film": {"formula": "LaCu2", "space_group": "P6/mmm", "lattice_lengths_A": [4.283, 4.283, 3.848], "face": "(0001)", "cells_in_the_ending": 1, "outer_planes_before_relaxing": "Cu₂, La at 1.9 Å", "on_the_relaxed_bare_face": "each element's outermost atom lies at a depth of 0.0 Å for Cu and 1.7 Å for La", "note": "The lattice lengths are the unstrained crystal's, and the bare levels the strained film's.", "bare_work_function_eV": 4.35}, "fit": "5 cells of LaCu₂(0001) on 4 of GaP(110), with [1-100] along [1-10], in 83.5 Å² and 125 atoms; the film is strained by +3.6% and +1.5% in the plane and −3.8% along its normal", "values": {"electron_barrier_eV": 1.21, "hole_barrier_eV": 1.0, "work_of_separation_J_per_m2": 1.93, "shortest_distance_across_A": 2.23, "interface_dipole_eV": -0.4}, "standard_errors": {}, "definitions": {"electron_barrier_eV": "The substrate's conduction edge less the Fermi level.", "hole_barrier_eV": "The Fermi level less the substrate's valence edge.", "work_of_separation_J_per_m2": "The energy to part the interface into two relaxed slabs, with the film still strained.", "shortest_distance_across_A": "The shortest distance between an atom of the substrate and one of the film.", "interface_dipole_eV": "How far joining raises the film's levels against the substrate's, from where a common vacuum level puts them."}, "search": ["the learned potential PET-MAD, with D3's dispersion, relaxed 32 placings of 2 pairs of endings, and has a work of separation of 2.00 J/m² for this one", "GaP ends, before relaxing and in one cell of its face, in GaP, GaP at 1.9 Å", "LaCu₂ ends, before relaxing and in one cell of its face, in Cu₂, La at 1.9 Å"], "other_endings": ["in the same DFT with LaCu₂ ending in La, Cu₂ at 1.9 Å, which ranks 0.25 J/m² behind: electron barrier 1.60 eV, hole barrier 0.61 eV, dipole −2.41 eV and work of separation 1.67 J/m², with a bare work function of 2.72 eV for LaCu₂ and La–P nearest across (its joined cell's furthest atom, of La, moved 0.31 Å)"], "bonding": "shortest distance across 2.23 Å (Cu–P, the film's atom first); contacts within 1.17 times their covalent radii and 0.7 Å of both atoms' shortest: Cu–P 14.4 per nm² at 2.23–2.55 Å, Cu–Ga 15.6 per nm² at 2.38–2.70 Å, La–Ga 1.2 per nm² at 3.08 Å", "structure": {"cell_A": [[-7.685, 0.0, 0.0], [-3.843, -10.869, 0.0], [0.0, 0.0, 40.96]], "symbols": "Ga P Ga P Ga P Ga P Ga P Ga P Ga P Ga P Ga P Ga P Ga P Ga P Ga P Ga P Ga P Ga P Ga P Ga P Ga P Ga P Ga P Ga P Ga P Ga P Ga P Ga P Ga P Ga P Ga P Ga P Ga P Ga P Ga P Ga P Ga P Ga P Ga P Ga P Ga P Ga P La Cu Cu La Cu Cu La Cu Cu La Cu Cu La Cu Cu La Cu Cu La Cu Cu La Cu Cu La Cu Cu La Cu Cu La Cu Cu La Cu Cu La Cu Cu La Cu Cu La Cu Cu", "substrate_atoms": 80, "positions_from_the_learned_potential_A": [[-5.77, -3.1, 7.15], [-7.69, -4.23, 6.55], [-7.69, -5.43, 8.6], [-5.77, -1.36, 8.69], [-5.76, -2.73, 10.62], [-7.69, -4.1, 10.58], [-7.69, -5.43, 12.52], [-5.76, -1.36, 12.52], [-5.76, -2.72, 14.44], [-7.69, -4.08, 14.44], [-7.69, -5.43, 16.36], [-5.76, -1.36, 16.36], [-5.76, -2.72, 18.28], [-7.69, -4.08, 18.28], [-7.71, -5.44, 20.18], [-5.77, -1.37, 20.27], [-5.83, -2.84, 22.14], [-7.77, -4.15, 22.13], [-7.78, -5.34, 24.2], [-5.92, -2.4, 24.45], [-1.93, -3.1, 7.15], [-3.85, -4.23, 6.55], [-3.84, -5.43, 8.6], [-1.92, -1.36, 8.69], [-1.92, -2.73, 10.62], [-3.84, -4.1, 10.58], [-3.84, -5.43, 12.52], [-1.92, -1.36, 12.52], [-1.92, -2.72, 14.44], [-3.84, -4.08, 14.44], [-3.84, -5.43, 16.36], [-1.92, -1.36, 16.36], [-1.92, -2.72, 18.28], [-3.84, -4.08, 18.28], [-3.84, -5.48, 20.13], [-1.91, -1.34, 20.19], [-1.95, -2.73, 22.06], [-3.85, -4.1, 21.99], [-3.67, -5.24, 23.99], [-2.09, -1.56, 24.12], [-5.77, -8.53, 7.15], [-7.69, -9.67, 6.55], [-7.69, -10.87, 8.6], [-5.77, -6.79, 8.69], [-5.76, -8.17, 10.62], [-7.69, -9.53, 10.58], [-3.84, 0.0, 12.52], [-5.76, -6.79, 12.52], [-5.76, -8.15, 14.44], [-7.69, -9.51, 14.44], [-3.84, 0.0, 16.36], [-5.76, -6.79, 16.36], [-5.76, -8.15, 18.28], [-7.69, -9.51, 18.28], [-3.84, -0.01, 20.2], [-5.78, -6.76, 20.16], [-5.74, -8.04, 22.09], [-7.64, -9.46, 22.09], [-7.31, -10.47, 24.15], [-5.75, -6.78, 24.14], [-9.61, -8.53, 7.15], [-3.85, -9.67, 6.55], [-3.84, -10.87, 8.6], [-9.61, -6.79, 8.69], [-9.61, -8.17, 10.62], [-3.84, -9.53, 10.58], [0.0, 0.0, 12.52], [-9.61, -6.79, 12.52], [-9.61, -8.15, 14.44], [-3.84, -9.51, 14.44], [0.0, 0.0, 16.36], [-9.61, -6.79, 16.36], [-9.61, -8.15, 18.28], [-3.84, -9.51, 18.28], [-11.51, -10.87, 20.21], [-9.6, -6.79, 20.16], [-9.58, -8.14, 22.06], [-3.84, -9.44, 22.11], [-3.48, -9.81, 24.41], [-9.6, -6.86, 24.05], [-6.54, -2.81, 34.41], [-1.42, -2.81, 32.84], [-7.81, -4.98, 32.84], [-6.55, -2.81, 30.96], [-1.44, -2.85, 28.99], [-7.81, -4.98, 29.07], [-6.42, -2.65, 27.38], [-1.38, -3.26, 25.49], [-7.91, -4.97, 26.63], [-2.69, -4.98, 34.41], [-5.26, -4.98, 32.84], [-3.97, -7.16, 32.84], [-2.7, -4.99, 30.96], [-5.28, -4.95, 29.29], [-3.96, -7.17, 29.29], [-3.03, -4.96, 27.35], [-5.64, -4.65, 25.34], [-3.75, -7.45, 25.34], [-10.38, -9.33, 34.41], [-5.26, -9.33, 32.84], [-7.81, -0.63, 32.84], [-10.39, -9.33, 30.96], [-5.32, -9.38, 29.24], [-7.87, -0.69, 29.24], [-10.66, -9.48, 27.43], [-5.67, -8.91, 25.25], [-7.77, -1.2, 25.06], [-6.54, -7.16, 34.41], [-9.1, -7.16, 32.84], [-7.81, -9.33, 32.84], [-6.55, -7.16, 30.96], [-9.1, -7.14, 28.77], [-7.82, -9.34, 28.81], [-6.25, -7.15, 27.34], [-9.1, -7.21, 26.27], [-7.97, -9.36, 26.16], [-2.69, -0.63, 34.41], [-5.26, -0.63, 32.84], [-3.97, -2.81, 32.84], [-2.7, -0.64, 30.96], [-5.22, -0.6, 29.15], [-3.95, -2.76, 29.18], [-2.6, -0.72, 27.05], [-5.47, -0.36, 25.34], [-3.79, -2.95, 25.06]], "relaxed_positions_A": [[-5.77, -3.1, 7.15], [-7.69, -4.23, 6.55], [-7.69, -5.43, 8.6], [-5.77, -1.36, 8.69], [-5.76, -2.73, 10.62], [-7.69, -4.1, 10.58], [-7.69, -5.43, 12.52], [-5.76, -1.36, 12.52], [-5.76, -2.72, 14.44], [-7.69, -4.08, 14.44], [-7.69, -5.43, 16.36], [-5.76, -1.36, 16.36], [-5.76, -2.72, 18.28], [-7.69, -4.08, 18.28], [-7.71, -5.43, 20.21], [-5.77, -1.38, 20.27], [-5.81, -2.83, 22.15], [-7.77, -4.13, 22.16], [-7.84, -5.28, 24.28], [-5.75, -2.31, 24.46], [-1.93, -3.1, 7.15], [-3.85, -4.23, 6.55], [-3.84, -5.43, 8.6], [-1.92, -1.36, 8.69], [-1.92, -2.73, 10.62], [-3.84, -4.1, 10.58], [-3.84, -5.43, 12.52], [-1.92, -1.36, 12.52], [-1.92, -2.72, 14.44], [-3.84, -4.08, 14.44], [-3.84, -5.43, 16.36], [-1.92, -1.36, 16.36], [-1.92, -2.72, 18.28], [-3.84, -4.08, 18.28], [-3.83, -5.49, 20.13], [-1.91, -1.34, 20.19], [-1.95, -2.72, 22.06], [-3.84, -4.12, 21.99], [-3.7, -5.34, 23.97], [-2.12, -1.61, 24.14], [-5.77, -8.53, 7.15], [-7.69, -9.67, 6.55], [-7.69, -10.87, 8.6], [-5.77, -6.79, 8.69], [-5.76, -8.17, 10.62], [-7.69, -9.53, 10.58], [-3.84, 0.0, 12.52], [-5.76, -6.79, 12.52], [-5.76, -8.15, 14.44], [-7.69, -9.51, 14.44], [-3.84, 0.0, 16.36], [-5.76, -6.79, 16.36], [-5.76, -8.15, 18.28], [-7.69, -9.51, 18.28], [-3.84, -0.01, 20.2], [-5.78, -6.76, 20.16], [-5.75, -8.03, 22.1], [-7.64, -9.49, 22.09], [-7.32, -10.48, 24.17], [-5.79, -6.72, 24.12], [-9.61, -8.53, 7.15], [-3.85, -9.67, 6.55], [-3.84, -10.87, 8.6], [-9.61, -6.79, 8.69], [-9.61, -8.17, 10.62], [-3.84, -9.53, 10.58], [0.0, 0.0, 12.52], [-9.61, -6.79, 12.52], [-9.61, -8.15, 14.44], [-3.84, -9.51, 14.44], [0.0, 0.0, 16.36], [-9.61, -6.79, 16.36], [-9.61, -8.15, 18.28], [-3.84, -9.51, 18.28], [-11.52, -10.86, 20.24], [-9.59, -6.82, 20.2], [-9.59, -8.18, 22.11], [-3.87, -9.46, 22.16], [-3.7, -9.84, 24.51], [-9.59, -6.89, 24.09], [-6.47, -2.8, 34.51], [-1.35, -2.8, 32.94], [-7.75, -4.98, 32.94], [-6.48, -2.81, 31.06], [-1.39, -2.84, 28.95], [-7.77, -4.96, 29.14], [-6.4, -2.6, 27.35], [-1.35, -3.23, 25.58], [-7.9, -4.94, 26.71], [-2.63, -4.98, 34.51], [-5.19, -4.98, 32.94], [-3.91, -7.15, 32.94], [-2.64, -4.98, 31.06], [-5.26, -4.91, 29.34], [-3.9, -7.15, 29.32], [-3.06, -4.9, 27.37], [-5.62, -4.68, 25.42], [-3.77, -7.44, 25.4], [-10.31, -9.32, 34.51], [-5.19, -9.32, 32.94], [-7.75, -0.63, 32.94], [-10.33, -9.33, 31.06], [-5.3, -9.39, 29.3], [-7.86, -0.69, 29.26], [-10.66, -9.44, 27.48], [-5.78, -8.77, 25.17], [-7.71, -1.32, 24.86], [-6.47, -7.15, 34.51], [-9.04, -7.15, 32.94], [-7.75, -9.32, 32.94], [-6.48, -7.15, 31.06], [-9.05, -7.11, 28.82], [-7.8, -9.31, 28.81], [-6.22, -7.14, 27.41], [-9.1, -7.16, 26.31], [-8.0, -9.31, 26.13], [-2.63, -0.63, 34.51], [-5.19, -0.63, 32.94], [-3.91, -2.8, 32.94], [-2.64, -0.63, 31.06], [-5.15, -0.58, 29.15], [-3.92, -2.72, 29.2], [-2.6, -0.67, 27.02], [-5.58, -0.21, 25.25], [-3.71, -3.12, 24.96]], "largest_force_eV_per_A": 0.043}, "notes_on_the_results": {"warnings": ["The crystals have begun to react or mix, and the values include that. These atoms have lost at least half of their shortest bonds to their own crystal, and are bonded to the other: 1 P of GaP (from Ga to Cu) and 1 Ga of GaP (from P to Cu)."]}, "run_times": ["structure search with the learned potential PET-MAD and D3 (125 atoms): 415 s on 16 vCPUs (AMD EPYC).", "r²SCAN+rVV10 potentials and edges of a bulk crystal in our DFT code (2 atoms): 3 s on 16 vCPUs (AMD EPYC).", "HSE06 band edges of a bulk crystal in our DFT code (2 atoms): 8 s on 16 vCPUs (Intel Xeon).", "r²SCAN+rVV10 relaxation of a slab in our DFT code, 3 runs (45 to 125 atoms): 84 to 1,584 s each on 16 vCPUs (Intel Xeon).", "r²SCAN+rVV10 single point of a slab in our DFT code (125 atoms): 900 s on 60 vCPUs (Intel Xeon).", "r²SCAN+rVV10 relaxation of a slab in our DFT code, 2 runs (80 to 125 atoms): 48 to 649 s each on 16 vCPUs (AMD EPYC, Intel Xeon).", "r²SCAN+rVV10 single point of a slab in our DFT code (80 atoms): 114 s on 16 vCPUs (AMD EPYC).", "r²SCAN+rVV10 single point of a slab in our DFT code, 2 runs (45 atoms): 533 to 569 s each on 16 vCPUs (Intel Xeon).", "r²SCAN+rVV10 single point of a slab in our DFT code (125 atoms): 211 s on 60 vCPUs (Intel Xeon)."]}